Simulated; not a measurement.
{"series": "Adsorption of Ru(EtCp)2 on bixbyite In₂O₃(111)", "what_changes": "how the surface is ended", "about": "These values are gathered from the members' own records, and the series may have further members that aren't given here. A pair of members is compared in the methods that have both. The methods disagree on it if two put it in opposite orders, each by more than any stated margin, and it's otherwise too close to tell if one is within that margin. Signs are counted likewise. A percentage is null where the mean size is within the margin. Agreement between methods doesn't show that they're right.", "quantities": [{"quantity": "adsorption energy, in eV", "methods_and_checks": ["Plane-wave PAW DFT, with one adsorbate in a periodic slab's cell. A learned potential proposed the poses, r²SCAN+rVV10 relaxed the best, and the other functionals took its lowest structure, which they relaxed again on metals and left as it was elsewhere, so another form may be lower in them. Each value is for the lowest structure found in which the adsorbate stays whole, counted from the clean slab and the free adsorbate, and is negative for binding. A member that reacted in every start, or in effect in its lowest structure, is missing. Reactions weren't searched for and no barrier was calculated, so a member with no remark on a lower product may be only metastable too. Members can also differ in their cell, as each one's coverage shows, and unlike surfaces in their slab's thickness and in how fully they're ended."], "members": [{"member": "bare bixbyite In₂O₃(111)", "note": "0.6 per nm²; no bond to the surface; its class is unchecked against measurements", "r²SCAN+rVV10": -1.39, "rev-vdW-DF2": -1.08, "RPBE-D3": -1.07, "HSE06-D3": -1.45, "ωB97M-V": -1.41}, {"member": "fluorinated bixbyite In₂O₃(111), with 3.4 bridging F per nm²", "note": "0.6 per nm²; C partly bonded to the surface's In at 2.85 Å; its class is unchecked against measurements", "r²SCAN+rVV10": -1.39, "rev-vdW-DF2": -1.11, "RPBE-D3": -1.08, "HSE06-D3": -1.43, "ωB97M-V": -1.41}, {"member": "hydroxylated bixbyite In₂O₃(111), with 3.4 bridging OH per nm²", "note": "0.6 per nm²; no bond to the surface; its class is unchecked against measurements", "r²SCAN+rVV10": -1.23, "rev-vdW-DF2": -0.95, "RPBE-D3": -1.11, "HSE06-D3": -1.38, "ωB97M-V": -1.28}], "agreement": {"margin": 0.05, "all methods": {"on_each_member's_sign": {"agree": 3, "disagree": 0}, "on_each_pair's_order": {"agree": 0, "disagree": 0, "too_close_to_tell": 3}}, "rev-vdW-DF2 against r²SCAN+rVV10": {"on_each_member's_sign": {"agree": 3, "disagree": 0}, "on_each_pair's_order": {"agree": 2, "disagree": 0, "too_close_to_tell": 1}, "mean_difference": 0.29, "mean_absolute_difference_as_percent_of_the_mean_size": 21.7, "mean_absolute_difference_in_changes_between_members_as_percent_of_their_mean_size": 18.8}, "RPBE-D3 against r²SCAN+rVV10": {"on_each_member's_sign": {"agree": 3, "disagree": 0}, "on_each_pair's_order": {"agree": 0, "disagree": 0, "too_close_to_tell": 3}, "mean_difference": 0.25, "mean_absolute_difference_as_percent_of_the_mean_size": 18.7, "mean_absolute_difference_in_changes_between_members_as_percent_of_their_mean_size": 125.0}, "HSE06-D3 against r²SCAN+rVV10": {"on_each_member's_sign": {"agree": 3, "disagree": 0}, "on_each_pair's_order": {"agree": 1, "disagree": 0, "too_close_to_tell": 2}, "mean_difference": -0.0833, "mean_absolute_difference_as_percent_of_the_mean_size": 6.2, "mean_absolute_difference_in_changes_between_members_as_percent_of_their_mean_size": 68.7}, "ωB97M-V against r²SCAN+rVV10": {"on_each_member's_sign": {"agree": 3, "disagree": 0}, "on_each_pair's_order": {"agree": 2, "disagree": 0, "too_close_to_tell": 1}, "mean_difference": -0.03, "mean_absolute_difference_as_percent_of_the_mean_size": 2.2, "mean_absolute_difference_in_changes_between_members_as_percent_of_their_mean_size": 18.8}}}]}